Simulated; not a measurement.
{"material": "I-42d CuInSe₂(110) on Cmc2₁ BaZnF₄(010)", "family": "junctions of semiconductors and insulators", "design": {"substrate": "BaZnF4", "film": "CuInSe2", "fit": 1}, "method": "One abrupt interface between two stoichiometric slabs in vacuum, at 0 K, with the film strained to the substrate. Indices are on the axes of each space group's standard setting. Each crystal was relaxed beforehand in r²SCAN+rVV10 in VASP. The learned potential PET-MAD ranked its faces and endings, and with D3 chose the arrangement, and but for magnetic metals and some other magnets set the film's thinning and inner displacements and each slab's far face, which DFT holds as they are. r²SCAN+rVV10 in our DFT code (PAW, 480 eV, dipole correction) relaxed up to 6 Å on each side of the interface, and the same atoms of each slab alone, for up to three pairs of endings. The values are those of the pair with the highest work of separation less the cost of its two cuts, which is the potential's less what the bare slabs gain in DFT. Band edges are those of the unstrained bulk crystals in HSE06, plus any spin–orbit shift from r²SCAN in VASP, lined up by the atoms' potentials in each slab's middle, and followed to the interface along any field there.", "check_against_measurements": {"summary": "The valence offsets were compared with published measurements on 103 pairs, whatever face was measured, and the conduction offsets on 40, many of them derived from measured gaps. They were 0.91 and 0.93 eV off (root mean square). Half of the valence offsets were within 0.38 eV, but 19 missed by over 1 eV, and the worst by 3.9 eV. Sorted afterwards, those with a face that is said to be made neutral by a partly filled plane, or with a warning of a field, did no better than predicting no change, and those with a gap of over 6 eV were about 1.2 eV off. The work and the dipole are unchecked. About a fifth of the library was added after this comparison: most of its magnets, ordered alloys and semimetals, every crystal of over 24 atoms, and those with Pr, Nd or a noble gas.", "properties": {"valence offset": {"bar": "missed, with a mean error in a change of 0.92 eV, against a bar of 0.35 and 1.76 for predicting no change", "least_change_taken_as_resolved": "0.95 eV"}, "conduction offset": {"bar": "missed, with a mean error in a change of 0.70 eV, against a bar of 0.35 and 1.42 for predicting no change", "least_change_taken_as_resolved": "0.95 eV"}}}, "known_limit": "Our DFT code often warns that a k-mesh, which is shifted off Γ, lacks the crystal's symmetry. For 107 bulk crystals with that warning, the HSE06 gaps were within 0.1 eV of VASP's. Its effect on the slabs is untested.", "warnings": ["Nothing tests how far the two crystals would react in time, or whether this interface could be grown. Other faces, endings or oxygen contents can give very different values."], "caution": "Some of these results are doubtful; see the notes after them.", "substrate": {"formula": "BaZnF4", "space_group": "Cmc2_1", "lattice_lengths_A": [4.213, 14.326, 5.765], "face": "(010)", "cells_in_the_ending": 1, "outer_planes_before_relaxing": "F, F at 0.4 Å, Ba at 0.8 Å, ZnF at 1.7 Å", "on_the_relaxed_bare_face": "each element's outermost atom lies at a depth of 0.0 Å for F, 0.9 Å for Ba and 1.4 Å for Zn", "hse06_gap_eV": 7.17, "r2scan_rvv10_gap_without_spin_orbit_coupling_eV": 5.39, "spin_orbit_coupling_included": true, "bare_ionisation_energy_eV": 9.11, "bare_electron_affinity_eV": 1.94}, "film": {"formula": "CuInSe2", "space_group": "I-42d", "lattice_lengths_A": [5.786, 5.786, 11.613], "face": "(110)", "cells_in_the_ending": 1, "outer_planes_before_relaxing": "CuInSe₂, CuInSe₂ at 2.2 Å", "on_the_relaxed_bare_face": "each element's outermost atom lies at a depth of 0.0 Å for Se, 0.8 Å for In and 0.8 Å for Cu", "note": "The lattice lengths are the unstrained crystal's, and the bare levels the strained film's.", "hse06_gap_eV": 0.74, "r2scan_rvv10_gap_without_spin_orbit_coupling_eV": 0.03, "spin_orbit_coupling_included": true, "bare_ionisation_energy_eV": 5.54, "bare_electron_affinity_eV": 4.8}, "fit": "1 cell of CuInSe₂(110) on 2 of BaZnF₄(010), with [1-11] along [10-1], in 48.6 Å² and 116 atoms; the film is strained by +3.0% and −0.7% in the plane and −0.6% along its normal", "values": {"valence_offset_eV": 4.5, "conduction_offset_eV": -1.92, "work_of_separation_J_per_m2": 0.57, "shortest_distance_across_A": 2.25, "interface_dipole_eV": 0.93, "alignment": "straddling (type I), with the lower conduction edge in CuInSe₂ and the higher valence edge in CuInSe₂"}, "standard_errors": {}, "definitions": {"valence_offset_eV": "The film's valence edge less the substrate's.", "conduction_offset_eV": "The film's conduction edge less the substrate's.", "work_of_separation_J_per_m2": "The energy to part the interface into two relaxed slabs, with the film still strained.", "shortest_distance_across_A": "The shortest distance between an atom of the substrate and one of the film.", "interface_dipole_eV": "How far joining raises the film's levels against the substrate's, from where a common vacuum level puts them."}, "search": ["the learned potential PET-MAD, with D3's dispersion, relaxed 32 placings, and has a work of separation of 0.62 J/m² for this one", "BaZnF₄ ends, before relaxing and in one cell of its face, in F, F at 0.4 Å, Ba at 0.8 Å, ZnF at 1.7 Å", "CuInSe₂ ends, before relaxing and in one cell of its face, in CuInSe₂, CuInSe₂ at 2.2 Å"], "other_endings": [], "bonding": "shortest distance across 2.25 Å (In–F, the film's atom first); contacts within 1.17 times their covalent radii and 0.7 Å of both atoms' shortest: In–F 2.1 per nm² at 2.25 Å, Se–Ba 4.1 per nm² at 3.37–3.44 Å", "structure": {"cell_A": [[4.213, 5.765, 0.0], [-4.213, 5.765, 0.0], [0.0, 0.0, 56.0]], "symbols": "F F Ba Zn F F F F Zn Ba F F F F Ba Zn F F F F Zn Ba F F F F Ba Zn F F F F Zn Ba F F F F Ba Zn F F F F Zn Ba F F F F Ba Zn F F F F Zn Ba F F F F Ba Zn F F F F Zn Ba F F Se Cu In Se Se Cu In Se Se Cu In Se Se Cu In Se Se Cu In Se Se Cu In Se Se Cu In Se Se Cu In Se Se Cu In Se Se Cu In Se Se Cu In Se", "substrate_atoms": 72, "positions_from_the_learned_potential_A": [[2.1, 4.34, 6.78], [-2.11, 7.29, 7.21], [-0.0, 8.71, 7.72], [2.11, 5.64, 8.22], [0.0, 11.36, 8.48], [2.11, 3.82, 9.31], [-2.11, 6.63, 9.97], [0.0, 8.41, 10.71], [-2.11, 8.44, 10.9], [-0.0, 11.52, 11.68], [2.11, 4.24, 12.07], [-2.11, 7.24, 12.48], [0.0, 4.36, 13.91], [-0.0, 7.12, 14.31], [-2.11, 8.64, 14.7], [-0.0, 11.32, 15.49], [2.11, 5.52, 15.67], [-0.0, 9.46, 16.37], [0.0, 0.81, 17.17], [-2.11, 8.4, 17.88], [0.0, 2.67, 18.06], [2.11, 5.75, 18.85], [-0.0, 10.0, 19.24], [-0.0, 7.24, 19.64], [2.11, 4.36, 21.07], [-2.11, 7.12, 21.47], [0.0, 8.63, 21.84], [2.13, 5.57, 22.63], [0.02, 11.27, 22.88], [2.07, 3.76, 23.56], [-2.15, 6.66, 24.35], [0.04, 2.71, 25.18], [-2.06, 8.46, 25.23], [0.04, 5.64, 25.76], [2.19, 4.31, 26.29], [-2.03, 7.29, 26.99], [-2.11, 4.34, 6.78], [2.11, 7.29, 7.21], [-0.0, 2.94, 7.72], [-2.11, 5.64, 8.22], [0.0, 5.59, 8.48], [-2.11, 3.82, 9.31], [2.11, 6.63, 9.97], [0.0, 2.65, 10.71], [2.11, 8.44, 10.9], [-0.0, 5.75, 11.68], [-2.11, 4.24, 12.07], [2.11, 7.24, 12.48], [0.0, 10.12, 13.91], [-0.0, 1.35, 14.31], [2.11, 8.64, 14.7], [-0.0, 5.56, 15.49], [-2.11, 5.52, 15.67], [-0.0, 3.7, 16.37], [0.0, 6.58, 17.17], [2.11, 8.4, 17.88], [0.0, 8.44, 18.06], [-2.11, 5.75, 18.85], [-0.0, 4.24, 19.24], [-0.0, 1.48, 19.64], [-2.11, 4.36, 21.07], [2.11, 7.12, 21.47], [-0.01, 2.9, 21.81], [-2.12, 5.56, 22.65], [-0.01, 5.56, 22.88], [-2.06, 3.71, 23.56], [2.15, 6.67, 24.29], [-0.02, 8.33, 25.01], [2.05, 8.48, 25.3], [-0.04, 0.11, 25.94], [-2.18, 4.44, 26.17], [2.02, 7.23, 26.83], [-0.07, 9.5, 49.07], [-2.14, 8.45, 48.38], [-1.96, 2.77, 48.38], [0.19, 3.79, 49.22], [-1.96, 6.5, 47.05], [-0.04, 4.91, 47.13], [-0.05, 10.99, 46.94], [1.9, 6.5, 46.83], [-0.1, 3.67, 45.04], [2.1, 8.04, 44.96], [-2.07, 8.04, 44.94], [0.13, 9.46, 44.8], [2.24, 6.58, 43.02], [0.01, 10.93, 42.9], [0.01, 5.17, 42.9], [-2.22, 6.57, 42.78], [-0.12, 9.46, 40.98], [-2.1, 8.05, 40.87], [2.11, 8.05, 40.86], [0.13, 3.69, 40.74], [-1.98, 6.58, 38.95], [0.01, 5.17, 38.83], [0.01, 10.94, 38.83], [1.99, 6.57, 38.71], [-0.12, 3.69, 36.92], [2.11, 8.05, 36.8], [-2.1, 8.05, 36.8], [0.13, 9.46, 36.67], [2.24, 6.58, 34.88], [0.01, 10.93, 34.76], [0.01, 5.17, 34.76], [-2.22, 6.57, 34.64], [-0.11, 9.45, 32.87], [-2.1, 8.05, 32.72], [2.1, 8.05, 32.71], [0.12, 3.68, 32.62], [-1.93, 6.59, 30.8], [-0.06, 5.03, 30.62], [0.05, 11.0, 30.76], [1.95, 6.47, 30.63], [-0.15, 3.77, 28.62], [2.17, 8.26, 29.13], [-2.13, 8.38, 28.88], [0.19, 9.5, 28.67]], "relaxed_positions_A": [[2.1, 4.34, 6.78], [-2.11, 7.29, 7.21], [-0.0, 8.71, 7.72], [2.11, 5.64, 8.22], [0.0, 11.36, 8.48], [2.11, 3.82, 9.31], [-2.11, 6.63, 9.97], [0.0, 8.41, 10.71], [-2.11, 8.44, 10.9], [0.0, 11.52, 11.68], [2.11, 4.24, 12.07], [-2.11, 7.24, 12.48], [0.0, 4.36, 13.91], [0.0, 7.12, 14.31], [-2.11, 8.64, 14.7], [0.0, 11.32, 15.49], [2.11, 5.52, 15.67], [0.0, 9.46, 16.37], [0.0, 0.81, 17.17], [-2.11, 8.4, 17.88], [0.0, 2.67, 18.06], [2.11, 5.75, 18.85], [0.0, 10.0, 19.24], [0.0, 7.24, 19.64], [2.11, 4.36, 21.07], [-2.11, 7.12, 21.47], [0.0, 8.63, 21.88], [2.12, 5.56, 22.64], [0.01, 11.28, 22.84], [2.08, 3.73, 23.53], [-2.15, 6.67, 24.33], [0.02, 2.71, 25.11], [-2.08, 8.47, 25.24], [0.03, 5.71, 25.83], [2.17, 4.34, 26.24], [-2.04, 7.3, 26.95], [-2.11, 4.34, 6.78], [2.11, 7.29, 7.21], [-0.0, 2.94, 7.72], [-2.11, 5.64, 8.22], [0.0, 5.59, 8.48], [-2.11, 3.82, 9.31], [2.11, 6.63, 9.97], [0.0, 2.65, 10.71], [2.11, 8.44, 10.9], [0.0, 5.75, 11.68], [-2.11, 4.24, 12.07], [2.11, 7.24, 12.48], [0.0, 10.12, 13.91], [0.0, 1.35, 14.31], [2.11, 8.64, 14.7], [0.0, 5.56, 15.49], [-2.11, 5.52, 15.67], [0.0, 3.7, 16.37], [0.0, 6.58, 17.17], [2.11, 8.4, 17.88], [0.0, 8.44, 18.06], [-2.11, 5.75, 18.85], [0.0, 4.24, 19.24], [0.0, 1.48, 19.64], [-2.11, 4.36, 21.07], [2.11, 7.12, 21.47], [-0.0, 2.88, 21.86], [-2.12, 5.56, 22.66], [-0.01, 5.56, 22.86], [-2.08, 3.7, 23.53], [2.15, 6.67, 24.27], [-0.02, 8.36, 24.98], [2.06, 8.5, 25.29], [-0.04, 0.13, 25.97], [-2.17, 4.46, 26.13], [2.02, 7.25, 26.8], [-0.06, 9.49, 49.07], [-2.13, 8.44, 48.38], [-1.95, 2.77, 48.38], [0.2, 3.78, 49.22], [-1.95, 6.49, 47.05], [-0.03, 4.9, 47.13], [-0.04, 10.98, 46.94], [1.91, 6.49, 46.83], [-0.09, 3.66, 45.04], [2.11, 8.03, 44.96], [-2.06, 8.03, 44.94], [0.14, 9.45, 44.8], [2.24, 6.57, 43.02], [0.02, 10.92, 42.9], [0.02, 5.16, 42.9], [-2.21, 6.57, 42.78], [-0.11, 9.45, 40.98], [-2.09, 8.04, 40.86], [2.12, 8.05, 40.86], [0.14, 3.68, 40.74], [-1.97, 6.57, 38.95], [0.02, 5.16, 38.83], [0.02, 10.93, 38.83], [2.0, 6.57, 38.71], [-0.11, 3.68, 36.91], [2.12, 8.04, 36.8], [-2.09, 8.05, 36.8], [0.14, 9.45, 36.67], [2.24, 6.57, 34.88], [0.02, 10.92, 34.76], [0.02, 5.16, 34.76], [-2.21, 6.57, 34.64], [-0.1, 9.44, 32.87], [-2.09, 8.04, 32.72], [2.12, 8.04, 32.72], [0.13, 3.67, 32.61], [-1.92, 6.58, 30.79], [-0.03, 5.04, 30.61], [0.06, 10.98, 30.77], [1.98, 6.48, 30.62], [-0.15, 3.78, 28.6], [2.18, 8.28, 29.13], [-2.14, 8.39, 28.91], [0.18, 9.49, 28.64]], "largest_force_eV_per_A": 0.04}, "notes_on_the_results": {"warnings": ["r²SCAN all but closes CuInSe₂'s gap, so its edges are less sure."]}, "run_times": ["structure search with the learned potential PET-MAD and D3 (116 atoms): 273 s on 16 vCPUs (AMD EPYC).", "r²SCAN+rVV10 potentials and edges of a bulk crystal in our DFT code, 2 runs (8 to 12 atoms): 6 to 10 s each on 16 vCPUs (AMD EPYC).", "HSE06 band edges of a bulk crystal in our DFT code, 2 runs (8 to 12 atoms): 13 to 31 s each on 16 vCPUs (AMD EPYC, Intel Xeon).", "r²SCAN+rVV10 relaxation of a slab in our DFT code, 3 runs (44 to 116 atoms): 88 to 853 s each on 16 vCPUs (Intel Xeon).", "r²SCAN+rVV10 single point of a slab in our DFT code, 3 runs (44 to 116 atoms): 85 to 358 s each on 16 vCPUs (Intel Xeon)."]}